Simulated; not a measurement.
{"title": "Native point defects in Mo5Si3", "crystal": {"formula": "Mo5Si3", "structure": "W5Si3 type", "space group": "I4/mcm (140)", "r²SCAN conventional cell's edges in Å, and its angles": [9.641, 9.641, 4.894, 90.0, 90.0, 90.0]}, "method": "Plane-wave PAW DFT in our DFT code, in a periodic cell of 128 sites, at the perfect crystal's lattice at 0 K, with no spin–orbit coupling or zero-point energy. The learned potential PET-MAD proposed the starting structures, and gives none of the values. Structures and vibrations are r²SCAN's, without spin, with 0.25 eV of Gaussian smearing and k-points about 0.23 Å⁻¹ apart. Energies are single points on an interpolated mesh that is three times as fine, extrapolated from 0.15 eV of smearing to none, each with a search for lower electronic and magnetic states at 0.33 Å⁻¹. PBEsol and RPBE take those structures, scaled to their own volumes of the crystal. The smooth cutoff's middle is 450 eV in r²SCAN and 360 eV in the others. Each energy is corrected to zero pressure, by r²SCAN's stress and bulk modulus. The vibrations of 5 higher forms were run separately, in 49 minutes on an H100, and aren't among its listed runs.", "lab_check": "This method missed its lab check. The main method differed from the measured values of 12 energies of vacancies' formation and migration by 12% on average; 5 elements' activation energies of self-diffusion by 3% on average; 5 elements' diffusion coefficients at high temperatures by a factor of 6.9 on average (all too low); 7 tracers' activation energies in compounds by 27% on average (5 too high); and 4 tracers' diffusion coefficients in compounds by a factor of 110 on average (all too low). Those are in Al, Co, Cu, Mo, MoSi2, Ni2Si, Ni3Al, NiAl, TiAl and W, and we found no firm value for Ru, Rh or Ir. Only the compounds' tracers were outside our limits. Compounds were taken as exactly stoichiometric, though a slight excess of one element can move their energies by more than these misses.", "our_tests": "In r²SCAN, in five or six crystals of high symmetry, cells of over twice the size moved 24 single defects' formation energies by 2% on average (0.13 eV at most), and 10 vacancies' barriers by 2% (0.08 eV). One of those cells' 9 searches for an interstitial missed its lowest form, by 0.2 eV. Denser k-points moved such energies by under 1% on average, and prefactors by up to threefold. A second search, on another potential, repeated 20 of 20 defects' barriers, and VASP's single points differed on 13 by under 1% on average (0.04 eV at most). A search can still miss a lower form or route. ", "about": "Defects are dilute and in equilibrium, which a real film may be far from at 400 °C or less. All methods take their entropies from r²SCAN's classical harmonic vibrations, with any under 1.0 THz raised to that, and with an even thermal expansion to first order. Electrons' and spins' entropies are left out. A compound's formation energies are effective ones: the slope of the Arrhenius plot of a defect's number at 300 °C, at a fixed composition, which is about zero for the defect that holds an excess. An excess of either element is held in solution, though a real crystal may shed it as another phase. Lengths are in Å, volumes in Å³, charges in e and moments in μB. Bader charges are rough, and are left out where the program found their basins unstable.", "search": "Each unlike site's vacancy or antisite was shaken, and an extra atom was tried in the holes and as dumbbells. DFT relaxed the lowest few of each. A compound's vacancy may fall lower by taking in an atom of the other element, which isn't sought here.", "supercell": [[9.6412, -9.6412, 0.0], [-9.6412, -9.6412, 0.0], [9.6412, 0.0, -9.7875]], "perfect crystal, in r²SCAN": {"Si": {"mean Bader charge": -0.55, "mean Bader volume": 13.82}, "Mo": {"mean Bader charge": 0.33, "mean Bader volume": 14.42}}, "sets of far-apart defects that keep the composition, eV": {"the vacancies of one formula unit": {"r²SCAN": 10.17, "PBEsol": 10.81, "RPBE": 8.96}, "one antisite of each kind": {"r²SCAN": 2.83, "PBEsol": 2.7, "RPBE": 2.59}, "Mo's vacancy and interstitial": {"r²SCAN": 7.28, "PBEsol": 7.35, "RPBE": 6.73}, "Si's vacancy and interstitial": {"r²SCAN": 6.47, "PBEsol": 6.42, "RPBE": 6.01}}, "defects": [{"defect": "Mo vacancy", "stoichiometric": {"effective formation energy, eV": {"r²SCAN": 1.12, "PBEsol": 1.16, "RPBE": 1.0}, "log10 of its share of the sites at 400 °C": {"r²SCAN": -8.6, "PBEsol": -9.4, "RPBE": -7.7}}, "0.2 at.% more Mo": {"effective formation energy, eV": {"r²SCAN": 1.55, "PBEsol": 1.65, "RPBE": 1.38}, "log10 of its share of the sites at 400 °C": {"r²SCAN": -11.0, "PBEsol": -11.8, "RPBE": -9.7}}, "0.2 at.% more Si": {"effective formation energy, eV": {"r²SCAN": 0.48, "PBEsol": 0.64, "RPBE": 0.4}, "log10 of its share of the sites at 400 °C": {"r²SCAN": -5.9, "PBEsol": -7.0, "RPBE": -5.3}}, "r²SCAN relaxation volume": -7.2, "in r²SCAN": {"parts": [{"part": "Mo vacancy", "site's multiplicity and symmetry": "4, -42m", "neighbours": {"Mo": "2 at 2.30, 8 at 3.03", "Si": "4 at 2.42"}, "neighbours in the perfect cell": {"Mo": "2 at 2.45, 8 at 3.02", "Si": "4 at 2.59"}, "neighbours' mean Bader charges": {"Mo": 0.33, "Si": -0.47}}]}, "structure": {"elements, in order": "Si48Mo79", "positions": [[6.4293, -11.2499, -4.8999], [-1.5442, -6.3648, -5.0757], [6.4294, -8.0323, -7.3404], [8.0971, -12.9176, -7.1587], [4.8131, -14.4687, -3.6676], [4.8062, -14.4619, -6.1171], [1.6011, -6.4217, -2.4853], [3.2064, -11.2553, -2.4404], [1.544, -3.2765, -5.0757], [3.2118, -8.0325, -4.8998], [-0.0034, -9.6412, -1.2234], [-0.0068, -9.6487, -3.6676], [6.4295, -1.6088, -4.894], [8.0347, -6.427, -4.8866], [6.4293, -17.6736, -7.3345], [8.0346, -3.2141, -7.348], [4.8281, -4.8137, -3.6676], [4.8348, -4.8206, -6.117], [6.4346, -11.2554, -0.0064], [-1.6025, -6.423, -0.0376], [6.4348, -8.0271, -2.4404], [8.04, -12.8607, -2.4854], [4.8279, -4.8274, -8.5667], [4.8205, -14.4652, -1.2234], [1.6023, -16.0643, -2.4091], [3.2183, -1.6022, -2.4577], [1.6065, -12.8554, -4.8865], [12.853, -8.0324, -4.894], [9.6445, -9.6413, -1.2236], [9.648, -9.6338, -3.6677], [11.2477, -6.427, -7.3479], [12.8529, -11.2498, -7.3346], [1.6023, -3.2182, -0.0377], [3.2064, -8.027, -0.0066], [9.6412, -9.6269, -6.1172], [9.6344, -9.6337, -8.5669], [-3.2182, -11.2435, 0.0109], [-1.6011, -16.063, 0.0385], [-3.2183, -8.0389, -2.4578], [-1.6024, -12.8593, -2.4093], [4.813, -14.4551, -8.5668], [4.8205, -4.8173, -1.2233], [1.5441, -6.3647, -7.1585], [3.2118, -11.2501, -7.3405], [1.6009, -12.8608, 0.0386], [-6.423, -8.0389, 0.0108], [0.0, -9.6556, -6.1174], [0.0068, -9.6488, -8.5669], [2.1554, -10.3833, -4.8931], [12.3085, -13.7349, -7.3534], [5.5886, -12.3072, -7.3342], [8.9142, -11.7942, -4.8807], [10.3679, -11.7943, -7.3538], [7.4864, -10.4093, -7.3341], [6.9736, -13.7351, -4.8806], [4.0786, -12.3066, -4.8931], [4.8205, -9.6412, -6.1115], [-2.6598, -5.5821, -2.4576], [7.4859, -8.8991, -4.8932], [0.7266, -7.4882, -4.8808], [4.0783, -6.9768, -2.4489], [5.5626, -6.9759, -4.893], [2.6676, -5.5473, -4.8804], [2.1562, -8.8988, -2.4488], [-0.7617, -7.4803, -2.4577], [4.8207, -9.6413, -3.6651], [-0.0001, -4.8209, -3.8214], [11.7959, -10.4092, -4.9003], [2.6546, -13.716, -7.3467], [5.5625, -2.6652, -7.3413], [-0.746, -11.8073, -4.8878], [0.746, -11.8073, -7.3469], [7.4859, -0.7421, -7.3413], [6.9866, -4.0746, -4.8878], [4.0526, -2.6658, -4.9001], [9.6412, -4.8205, -6.1172], [14.4618, -9.6412, -6.123], [2.1562, -10.3837, 0.002], [2.6598, -4.0589, -2.4576], [5.5628, -12.3056, -2.4488], [-0.7368, -2.1651, -0.0138], [0.7616, -2.1609, -2.4578], [7.485, -10.3836, -2.449], [-2.6558, -4.084, -0.0136], [4.0781, -12.3056, 0.0021], [-0.0002, -4.8206, -1.3205], [4.8206, -9.6412, -1.2235], [6.9856, -5.5572, -2.4332], [-2.1548, -8.873, -4.9003], [10.3871, -7.4751, -4.8876], [4.076, -16.6216, -2.4482], [5.5888, -16.6166, -4.9002], [2.6547, -15.2078, -4.8876], [2.1598, -18.5377, -2.4481], [8.9046, -7.4762, -2.4332], [-4.8206, -9.6413, -3.6782], [0.0, -14.4619, -3.6397], [6.9865, -5.5665, -7.3466], [7.4849, -8.8989, 0.002], [0.7366, -7.4763, -0.0138], [13.7197, -6.976, -7.3413], [5.5629, -6.9768, 0.002], [2.6555, -5.5572, -0.0138], [11.7966, -8.8989, -7.3414], [8.8953, -7.4751, -7.3467], [14.4618, -9.6411, -8.5693], [9.6412, -4.8206, -8.5947], [-7.4815, -10.3859, 0.0011], [2.6555, -13.7252, -2.4331], [-4.076, -12.302, -2.448], [-0.7616, -11.8021, 0.0107], [0.7368, -11.8061, -2.4332], [-2.1597, -10.3858, -2.4481], [-2.66, -13.7004, 0.0107], [-5.5652, -12.3021, 0.0012], [-0.0003, -14.4617, -1.1265], [-4.8206, -9.6412, -1.2235], [6.9737, -15.1883, -7.3537], [-2.1598, -8.8965, 0.0012], [0.7615, -17.1216, 0.0108], [4.0524, -6.9754, -7.3341], [-4.076, -6.9803, 0.0013], [2.6596, -15.2235, 0.011], [2.1547, -8.8731, -7.3343], [8.9144, -17.1297, -7.3537], [4.8206, -9.6412, -8.5562], [9.6411, -14.4618, -8.4127]]}}, {"defect": "Mo vacancy", "stoichiometric": {"effective formation energy, eV": {"r²SCAN": 1.87, "PBEsol": 1.92, "RPBE": 1.76}, "log10 of its share of the sites at 400 °C": {"r²SCAN": -13.5, "PBEsol": -14.3, "RPBE": -12.6}}, "0.2 at.% more Mo": {"effective formation energy, eV": {"r²SCAN": 2.3, "PBEsol": 2.41, "RPBE": 2.14}, "log10 of its share of the sites at 400 °C": {"r²SCAN": -15.8, "PBEsol": -16.7, "RPBE": -14.6}}, "0.2 at.% more Si": {"effective formation energy, eV": {"r²SCAN": 1.24, "PBEsol": 1.4, "RPBE": 1.16}, "log10 of its share of the sites at 400 °C": {"r²SCAN": -10.8, "PBEsol": -12.0, "RPBE": -10.2}}, "r²SCAN relaxation volume": -3.5, "in r²SCAN": {"parts": [{"part": "Mo vacancy", "site's multiplicity and symmetry": "16, m..", "neighbours": {"Si": "1 at 2.41, 1 at 2.44, 2 at 2.49, 2 at 2.75", "Mo": "1 at 2.71, 2 at 2.91, 2 at 3.01, 2 at 3.17"}, "neighbours in the perfect cell": {"Si": "1 at 2.53, 1 at 2.58, 2 at 2.59, 2 at 2.80", "Mo": "1 at 2.72, 2 at 2.86, 2 at 3.02, 2 at 3.16"}, "neighbours' mean Bader charges": {"Si": -0.48, "Mo": 0.32}}]}}, {"defect": "Si vacancy", "stoichiometric": {"effective formation energy, eV": {"r²SCAN": 1.52, "PBEsol": 1.68, "RPBE": 1.32}, "log10 of its share of the sites at 400 °C": {"r²SCAN": -11.9, "PBEsol": -12.1, "RPBE": -10.4}}, "0.2 at.% more Mo": {"effective formation energy, eV": {"r²SCAN": 0.81, "PBEsol": 0.85, "RPBE": 0.69}, "log10 of its share of the sites at 400 °C": {"r²SCAN": -7.9, "PBEsol": -8.2, "RPBE": -7.0}}, "0.2 at.% more Si": {"effective formation energy, eV": {"r²SCAN": 2.58, "PBEsol": 2.54, "RPBE": 2.31}, "log10 of its share of the sites at 400 °C": {"r²SCAN": -16.4, "PBEsol": -16.1, "RPBE": -14.4}}, "r²SCAN relaxation volume": -5.3, "in r²SCAN": {"parts": [{"part": "Si vacancy", "site's multiplicity and symmetry": "4, 422", "neighbours": {"Si": "2 at 2.33", "Mo": "8 at 2.56"}, "neighbours in the perfect cell": {"Si": "2 at 2.45", "Mo": "8 at 2.59"}, "neighbours' mean Bader charges": {"Si": -0.61, "Mo": 0.33}}]}, "structure": {"elements, in order": "Si47Mo80", "positions": [[6.4286, -11.265, -4.8796], [-1.6239, -6.4285, -4.8794], [6.4324, -8.0309, -7.3509], [8.0263, -12.8522, -7.3196], [4.8207, -14.4618, -5.9993], [1.6124, -6.4321, -2.4419], [3.2127, -11.2654, -2.4609], [1.6125, -3.2091, -4.8987], [3.2091, -8.0287, -4.8987], [0.0001, -9.6412, -1.2232], [0.0001, -9.6414, -3.6703], [6.4321, -1.6124, -4.8985], [8.0287, -6.432, -4.8988], [6.4302, -17.6675, -7.3195], [8.0309, -3.2088, -7.3508], [4.8206, -4.8206, -3.6703], [4.8206, -4.8206, -6.1273], [6.4302, -11.256, -0.0213], [-1.6149, -6.4301, -0.0211], [6.432, -8.0287, -2.442], [8.0173, -12.8539, -2.4609], [4.8207, -4.8207, -8.602], [4.8206, -14.462, -1.341], [1.6236, -16.0698, -2.461], [3.2092, -1.6124, -2.4419], [1.624, -12.8538, -4.8795], [12.8538, -8.0171, -4.8799], [9.6413, -9.6412, -1.2232], [9.6413, -9.6412, -3.6704], [11.2563, -6.4301, -7.3195], [12.8501, -11.2516, -7.3509], [1.6105, -3.2088, 0.0101], [3.2089, -8.0309, 0.0102], [9.6413, -9.6413, -6.1175], [9.6413, -9.6412, -8.5641], [-3.2088, -11.2515, 0.0101], [-1.6104, -16.0735, 0.0102], [-3.2128, -8.017, -2.4612], [-1.6125, -12.8503, -2.4418], [4.8206, -14.4619, -8.5261], [4.8206, -4.8206, -1.2134], [1.6104, -6.4324, -7.3508], [3.2111, -11.2561, -7.3196], [1.615, -12.8523, -0.021], [-6.4303, -8.0264, -0.021], [0.0001, -9.6413, -6.1173], [0.0, -9.6413, -8.564], [2.1653, -10.3882, -4.8896], [12.3059, -13.7223, -7.3443], [5.5555, -12.3074, -7.3377], [8.8942, -11.8063, -4.8896], [10.3863, -11.8029, -7.3462], [7.481, -10.39, -7.3344], [6.9698, -13.7415, -4.8676], [4.1005, -12.3128, -4.8676], [9.6424, -14.4662, -6.117], [4.8249, -9.6401, -6.1171], [-2.671, -5.5406, -2.4727], [7.4834, -8.8989, -4.8952], [0.7422, -7.4834, -4.895], [4.0811, -6.9777, -2.4448], [5.5601, -6.9777, -4.896], [2.6635, -5.56, -4.8959], [2.158, -8.899, -2.4454], [-0.747, -7.4763, -2.4509], [4.8206, -9.6342, -3.6703], [0.0072, -4.8206, -3.6703], [11.7993, -10.3834, -4.8951], [2.6663, -13.7269, -7.3377], [5.5602, -2.6646, -7.3442], [-0.7422, -11.7991, -4.8951], [0.7491, -11.8016, -7.3344], [7.4797, -0.745, -7.3462], [6.9778, -4.0811, -4.8959], [4.0811, -2.6635, -4.896], [9.6402, -4.8163, -6.117], [14.4576, -9.6424, -6.117], [2.1603, -10.3902, -0.0063], [2.6635, -4.0811, -2.4448], [5.5408, -12.3129, -2.4731], [-0.7489, -2.1603, -0.0062], [0.7424, -2.1579, -2.4455], [7.4762, -10.3882, -2.4509], [-2.6661, -4.0855, -0.0029], [4.086, -12.3075, -0.0031], [0.0012, -4.8163, -1.2236], [4.8163, -9.6402, -1.2237], [6.9777, -5.56, -2.4447], [-2.165, -8.8941, -4.8898], [10.3881, -7.4762, -4.8898], [4.0999, -16.6112, -2.4729], [5.5407, -16.6111, -4.8677], [2.6714, -15.1817, -4.8674], [2.1652, -18.5353, -2.4511], [8.8987, -7.4834, -2.4455], [-4.8207, -9.6483, -3.6704], [-0.0071, -14.4618, -3.6703], [6.9767, -5.5601, -7.3442], [7.4797, -8.8961, 0.0055], [0.7451, -7.4796, 0.0056], [13.7269, -6.9751, -7.3375], [5.5602, -6.9767, 0.0036], [2.6646, -5.5603, 0.0036], [11.8016, -8.8923, -7.3343], [8.8962, -7.4795, -7.3462], [14.4658, -9.6412, -8.5641], [9.6414, -4.8245, -8.5641], [-7.4796, -10.3863, 0.0055], [2.6717, -13.742, -2.4729], [-4.0811, -12.3047, -2.4448], [-0.745, -11.8028, 0.0056], [0.7471, -11.8064, -2.4509], [-2.1578, -10.3833, -2.4455], [-2.6645, -13.7221, 0.0038], [-5.5602, -12.3059, 0.0036], [-0.0011, -14.466, -1.2235], [-4.8163, -9.6423, -1.2236], [6.975, -15.1968, -7.3375], [-2.1603, -8.8923, -0.0063], [0.7488, -17.1222, -0.0062], [4.0811, -6.9767, -7.3443], [-4.0857, -6.975, -0.0032], [2.6661, -15.1969, -0.0028], [2.1616, -8.8962, -7.3462], [8.8923, -17.1221, -7.3343], [4.8169, -9.6413, -8.5641], [9.6412, -14.458, -8.5639]]}}, {"defect": "Si vacancy", "stoichiometric": {"effective formation energy, eV": {"r²SCAN": 2.12, "PBEsol": 2.35, "RPBE": 1.96}, "log10 of its share of the sites at 400 °C": {"r²SCAN": -16.5, "PBEsol": -17.3, "RPBE": -15.3}}, "0.2 at.% more Mo": {"effective formation energy, eV": {"r²SCAN": 1.41, "PBEsol": 1.52, "RPBE": 1.33}, "log10 of its share of the sites at 400 °C": {"r²SCAN": -12.6, "PBEsol": -13.4, "RPBE": -11.9}}, "0.2 at.% more Si": {"effective formation energy, eV": {"r²SCAN": 3.18, "PBEsol": 3.21, "RPBE": 2.95}, "log10 of its share of the sites at 400 °C": {"r²SCAN": -21.1, "PBEsol": -21.2, "RPBE": -19.3}}, "r²SCAN relaxation volume": -5.0, "in r²SCAN": {"parts": [{"part": "Si vacancy", "site's multiplicity and symmetry": "8, m.2m", "neighbours": {"Mo": "2 at 2.47, 2 at 2.49, 2 at 2.53, 4 at 2.80"}, "neighbours in the perfect cell": {"Mo": "2 at 2.53, 4 at 2.58, 4 at 2.80"}, "neighbours' mean Bader charges": {"Mo": 0.3}}]}}, {"defect": "Mo on Si's site", "stoichiometric": {"effective formation energy, eV": {"r²SCAN": 1.13, "PBEsol": 1.33, "RPBE": 1.01}, "log10 of its share of the sites at 400 °C": {"r²SCAN": -9.0, "PBEsol": -9.0, "RPBE": -8.1}}, "0.2 at.% more Mo": {"effective formation energy, eV": {"r²SCAN": 0.0, "PBEsol": 0.0, "RPBE": 0.0}, "log10 of its share of the sites at 400 °C": {"r²SCAN": -2.7, "PBEsol": -2.7, "RPBE": -2.7}}, "0.2 at.% more Si": {"effective formation energy, eV": {"r²SCAN": 2.83, "PBEsol": 2.7, "RPBE": 2.59}, "log10 of its share of the sites at 400 °C": {"r²SCAN": -16.2, "PBEsol": -15.3, "RPBE": -14.4}}, "r²SCAN relaxation volume": 5.2, "in r²SCAN": {"parts": [{"part": "Mo on Si's site", "site's multiplicity and symmetry": "8, m.2m", "neighbours": {"Mo": "2 at 2.50, 2 at 2.70, 2 at 2.74, 4 at 2.82", "Si": "2 at 3.09"}, "Bader charge": 0.04, "Bader volume": 14.8}]}, "structure": {"elements, in order": "Si47Mo81", "positions": [[-1.5949, -6.4669, -4.894], [6.4278, -8.0186, -7.3392], [7.9854, -12.8061, -7.2437], [4.8024, -14.4846, -3.6625], [4.8024, -14.4849, -6.1253], [1.6029, -6.4236, -2.4445], [3.1982, -11.2487, -2.4481], [1.6464, -3.2256, -4.894], [3.2125, -8.0327, -4.8939], [0.0013, -9.6422, -1.2244], [-0.0026, -9.642, -3.6702], [6.4357, -1.6151, -4.8936], [8.0341, -6.4191, -4.894], [6.433, -17.6749, -7.3414], [8.0323, -3.2118, -7.3455], [4.8214, -4.8182, -3.6702], [4.8213, -4.818, -6.1174], [6.4337, -11.2546, -0.0418], [-1.6113, -6.4262, -0.0038], [6.4277, -8.0185, -2.4481], [7.9853, -12.8059, -2.5445], [4.8216, -4.822, -8.5631], [4.8105, -14.4691, -1.2162], [1.6115, -16.0736, -2.4467], [3.213, -1.6126, -2.4459], [1.5986, -12.8544, -4.8939], [12.858, -8.0374, -4.8937], [9.6484, -9.6313, -1.2161], [9.6638, -9.6231, -3.6622], [11.2527, -6.4322, -7.3411], [12.8542, -11.2538, -7.3416], [1.6056, -3.2093, -0.0037], [3.2133, -8.034, -0.005], [9.6641, -9.6228, -6.1254], [9.6485, -9.6311, -8.5713], [-3.2075, -11.2546, 0.0422], [-1.6113, -16.0676, 0.0035], [-3.2083, -8.0337, -2.4458], [-1.6089, -12.853, -2.442], [4.8104, -14.4692, -8.5712], [4.8215, -4.8221, -1.2245], [1.6029, -6.4235, -7.3431], [3.198, -11.2487, -7.3396], [1.6057, -12.8506, 0.0034], [-6.428, -8.0339, 0.0046], [-0.0027, -9.6419, -6.1173], [0.0012, -9.6423, -8.563], [2.152, -10.3766, -4.8938], [12.3018, -13.7196, -7.3411], [5.5037, -12.3251, -7.3359], [9.0336, -11.7834, -4.8941], [10.3862, -11.7965, -7.3683], [7.5046, -10.3242, -7.3359], [6.9629, -13.8544, -4.8942], [4.0367, -12.3316, -4.8939], [9.6314, -14.452, -6.1212], [4.8269, -9.6478, -6.1065], [-2.6653, -5.5658, -2.4196], [7.5108, -8.8572, -4.894], [0.742, -7.4808, -4.8938], [4.0748, -6.975, -2.4471], [5.5563, -6.9726, -4.894], [2.6601, -5.5626, -4.8938], [2.1543, -8.8957, -2.4471], [-0.7423, -7.4811, -2.4465], [4.827, -9.6476, -3.681], [-0.0098, -4.8107, -3.6666], [11.8121, -10.3979, -4.8936], [2.6502, -13.7254, -7.3451], [5.5668, -2.661, -7.3464], [-0.7419, -11.8006, -4.8938], [0.7367, -11.8011, -7.3409], [7.4815, -0.7461, -7.3462], [6.9799, -4.0786, -4.8937], [4.1001, -2.6594, -4.8936], [9.639, -4.8183, -6.1211], [14.4679, -9.6475, -6.12], [2.1617, -10.3829, -0.0046], [2.6606, -4.0784, -2.4466], [5.5034, -12.3251, -2.4511], [-0.747, -2.1573, -0.0005], [0.7451, -2.1554, -2.4195], [7.5044, -10.3239, -2.4512], [-2.6635, -4.0737, -0.0005], [4.0665, -12.3022, 0.0225], [-0.0252, -4.7954, -1.2364], [4.8274, -9.6481, -1.2356], [6.9806, -5.5575, -2.4469], [-2.1614, -8.9207, -4.8936], [10.3889, -7.4819, -4.8937], [4.0811, -16.6281, -2.4428], [5.5773, -16.633, -4.8936], [2.6613, -15.2094, -4.8938], [2.166, -18.5432, -2.4427], [8.9045, -7.4711, -2.4425], [-4.8146, -9.6475, -3.6673], [-0.0022, -14.4595, -3.6665], [6.9806, -5.5574, -7.3409], [7.4815, -8.8873, 0.0225], [0.7441, -7.4758, -0.009], [13.7222, -6.9871, -7.3446], [5.5623, -6.9824, -0.0046], [2.655, -5.5648, -0.0089], [11.8076, -8.9019, -7.3447], [8.9046, -7.4709, -7.3452], [14.47, -9.6494, -8.5717], [9.6396, -4.8191, -8.572], [-7.4796, -10.3829, 0.0049], [2.6505, -13.7254, -2.4426], [-4.0743, -12.3024, -2.4411], [-0.7468, -11.7983, 0.0005], [0.7369, -11.8011, -2.4468], [-2.1597, -10.3875, -2.4411], [-2.6636, -13.7151, 0.0003], [-5.5747, -12.3023, -0.022], [-0.0016, -14.4603, -1.2156], [-4.8125, -9.6494, -1.2157], [6.9759, -15.207, -7.3685], [-2.1596, -8.8874, -0.022], [0.744, -17.1171, 0.0089], [4.0747, -6.9749, -7.3404], [-4.0789, -6.9824, 0.0047], [2.655, -15.206, 0.0088], [2.1541, -8.8955, -7.3404], [8.8989, -17.1223, -7.3411], [4.8273, -9.6478, -8.5518], [9.6161, -14.4367, -8.5514], [6.5652, -11.386, -4.8925]]}}, {"defect": "Mo on Si's site", "stoichiometric": {"effective formation energy, eV": {"r²SCAN": 2.14, "PBEsol": 2.25, "RPBE": 1.88}, "log10 of its share of the sites at 400 °C": {"r²SCAN": -15.3, "PBEsol": -14.6, "RPBE": -13.3}}, "0.2 at.% more Mo": {"effective formation energy, eV": {"r²SCAN": 1.01, "PBEsol": 0.92, "RPBE": 0.87}, "log10 of its share of the sites at 400 °C": {"r²SCAN": -9.0, "PBEsol": -8.4, "RPBE": -8.0}}, "0.2 at.% more Si": {"effective formation energy, eV": {"r²SCAN": 3.84, "PBEsol": 3.63, "RPBE": 3.46}, "log10 of its share of the sites at 400 °C": {"r²SCAN": -22.5, "PBEsol": -21.0, "RPBE": -19.7}}, "r²SCAN relaxation volume": 7.1, "in r²SCAN": {"parts": [{"part": "Mo on Si's site", "site's multiplicity and symmetry": "4, 422", "neighbours": {"Si": "2 at 2.49", "Mo": "8 at 2.64"}, "Bader charge": -0.03, "Bader volume": 14.2}]}}, {"defect": "Si on Mo's site", "stoichiometric": {"effective formation energy, eV": {"r²SCAN": 1.7, "PBEsol": 1.38, "RPBE": 1.58}, "log10 of its share of the sites at 400 °C": {"r²SCAN": -10.0, "PBEsol": -9.0, "RPBE": -9.1}}, "0.2 at.% more Mo": {"effective formation energy, eV": {"r²SCAN": 2.83, "PBEsol": 2.7, "RPBE": 2.59}, "log10 of its share of the sites at 400 °C": {"r²SCAN": -16.2, "PBEsol": -15.3, "RPBE": -14.4}}, "0.2 at.% more Si": {"effective formation energy, eV": {"r²SCAN": 0.0, "PBEsol": 0.0, "RPBE": 0.0}, "log10 of its share of the sites at 400 °C": {"r²SCAN": -2.7, "PBEsol": -2.7, "RPBE": -2.7}}, "r²SCAN relaxation volume": -2.6, "in r²SCAN": {"parts": [{"part": "Si on Mo's site", "site's multiplicity and symmetry": "4, -42m", "neighbours": {"Mo": "2 at 2.36, 2 at 2.82, 2 at 2.91", "Si": "1 at 2.45, 2 at 2.57, 1 at 2.72"}, "Bader charge": 0.08, "Bader volume": 12.4}]}, "structure": {"elements, in order": "Si49Mo79", "positions": [[6.4295, -11.2502, -4.9048], [-1.6149, -6.4171, -4.936], [6.4375, -8.0341, -7.3428], [8.0611, -12.8818, -7.236], [4.8151, -14.4616, -3.6673], [4.7993, -14.4603, -6.1168], [1.5992, -6.4198, -2.4876], [3.2082, -11.2483, -2.4427], [1.5966, -3.2057, -4.9357], [3.2, -8.0207, -4.9139], [0.0012, -9.6424, -1.2219], [-0.0015, -9.641, -3.6683], [6.431, -1.6104, -4.8914], [8.0316, -6.4275, -4.8866], [6.4383, -17.6665, -7.3249], [8.0323, -3.2117, -7.3469], [4.8204, -4.8192, -3.6683], [4.8403, -4.8188, -6.117], [6.4293, -11.2499, -0.0028], [-1.6061, -6.4266, -0.0074], [6.4276, -8.0288, -2.4427], [8.0322, -12.8529, -2.4781], [4.8237, -4.8194, -8.5664], [4.823, -14.4573, -1.2246], [1.6057, -16.0675, -2.4404], [3.2097, -1.6108, -2.4538], [1.6068, -12.8522, -4.8866], [12.8494, -8.0288, -4.8909], [9.6367, -9.6437, -1.2246], [9.641, -9.6358, -3.6673], [11.2496, -6.429, -7.3474], [12.8459, -11.259, -7.3248], [1.606, -3.2146, -0.0074], [3.2099, -8.0305, -0.0022], [9.6396, -9.62, -6.1168], [9.6395, -9.641, -8.5643], [-3.2108, -11.2511, 0.0063], [-1.6046, -16.0646, 0.0364], [-3.2099, -8.0304, -2.4537], [-1.6067, -12.8551, -2.4369], [4.8203, -14.4601, -8.5643], [4.8217, -4.8218, -1.2219], [1.6495, -6.4701, -7.3973], [3.2134, -11.2582, -7.3428], [1.6027, -12.8573, 0.0364], [-6.4324, -8.0294, 0.0077], [-0.0018, -9.661, -6.117], [-0.0013, -9.6443, -8.5664], [9.8157, -14.6358, -6.1142], [2.1533, -10.3836, -4.89], [12.3066, -13.7474, -7.3195], [5.5739, -12.3074, -7.3428], [8.9127, -11.7807, -4.9043], [10.3599, -11.7868, -7.3177], [7.4866, -10.3945, -7.3428], [6.9599, -13.7334, -4.9043], [4.0771, -12.3056, -4.8946], [4.818, -9.6387, -6.1159], [-2.6594, -5.5623, -2.4462], [7.4849, -8.8978, -4.8946], [0.7136, -7.4912, -4.9195], [4.0748, -6.9777, -2.4484], [5.563, -6.9741, -4.89], [2.6705, -5.5343, -4.9194], [2.157, -8.8954, -2.4484], [-0.7419, -7.4779, -2.447], [4.8156, -9.6362, -3.6699], [-0.0087, -4.8119, -3.7658], [11.793, -10.3792, -4.8901], [2.6558, -13.7228, -7.3474], [5.562, -2.6656, -7.3403], [-0.7418, -11.8049, -4.8865], [0.7411, -11.8072, -7.3477], [7.4862, -0.7414, -7.3403], [6.9843, -4.0788, -4.8865], [4.0757, -2.6663, -4.8904], [9.6404, -4.8198, -6.1168], [14.4612, -9.6407, -6.1184], [2.1585, -10.3836, 0.0037], [2.6573, -4.0787, -2.4469], [5.5595, -12.2998, -2.4481], [-0.7461, -2.1615, -0.008], [0.7416, -2.1612, -2.4462], [7.4791, -10.3801, -2.4481], [-2.6591, -4.0745, -0.008], [4.0765, -12.3028, 0.0042], [-0.0026, -4.8181, -1.2525], [4.8188, -9.6395, -1.2224], [6.9807, -5.5641, -2.4366], [-2.1544, -8.8963, -4.8904], [10.3807, -7.4746, -4.8865], [4.0732, -16.6182, -2.4422], [5.5586, -16.6137, -4.8901], [2.6539, -15.2014, -4.8865], [2.1563, -18.5351, -2.4422], [8.893, -7.4782, -2.4393], [-4.821, -9.6409, -3.6719], [-0.0013, -14.4605, -3.6509], [6.9866, -5.5618, -7.3477], [7.4822, -8.8972, 0.0042], [0.7452, -7.4798, -0.0092], [13.7189, -6.9756, -7.3405], [5.5629, -6.9792, 0.0037], [2.6592, -5.5658, -0.0092], [11.7961, -8.8984, -7.3405], [8.9021, -7.4765, -7.3474], [14.4615, -9.6409, -8.563], [9.6419, -4.8213, -8.5831], [-7.4847, -10.3897, -0.0082], [2.6576, -13.7136, -2.4393], [-4.0738, -12.3048, -2.4415], [-0.7444, -11.806, 0.0054], [0.7435, -11.8013, -2.4366], [-2.1571, -10.388, -2.4416], [-2.6559, -13.7174, 0.0053], [-5.5676, -12.3052, -0.0034], [-0.0013, -14.4606, -1.193], [-4.8216, -9.6403, -1.2234], [6.9661, -15.1806, -7.3178], [-2.1566, -8.8943, -0.0034], [0.7385, -17.1249, -0.0095], [4.0992, -6.9732, -7.3451], [-4.0721, -6.9772, -0.0082], [2.6631, -15.2003, -0.0095], [2.1526, -8.9199, -7.3451], [8.9268, -17.1271, -7.3195], [4.82, -9.6407, -8.5628], [9.6362, -14.4568, -8.4662]]}}, {"defect": "Si on Mo's site", "stoichiometric": {"effective formation energy, eV": {"r²SCAN": 2.47, "PBEsol": 2.05, "RPBE": 2.25}, "log10 of its share of the sites at 400 °C": {"r²SCAN": -16.5, "PBEsol": -14.9, "RPBE": -14.9}}, "0.2 at.% more Mo": {"effective formation energy, eV": {"r²SCAN": 3.6, "PBEsol": 3.38, "RPBE": 3.26}, "log10 of its share of the sites at 400 °C": {"r²SCAN": -22.8, "PBEsol": -21.1, "RPBE": -20.3}}, "0.2 at.% more Si": {"effective formation energy, eV": {"r²SCAN": 0.77, "PBEsol": 0.67, "RPBE": 0.67}, "log10 of its share of the sites at 400 °C": {"r²SCAN": -9.3, "PBEsol": -8.6, "RPBE": -8.5}}, "r²SCAN relaxation volume": 0.0, "in r²SCAN": {"parts": [{"part": "Si on Mo's site", "site's multiplicity and symmetry": "16, m..", "neighbours": {"Si": "1 at 2.41, 1 at 2.71, 2 at 2.81, 2 at 2.86", "Mo": "1 at 2.52, 2 at 2.66, 2 at 2.68"}, "Bader charge": -0.09, "Bader volume": 13.6}]}}, {"defect": "Mo on Si's site and Si interstitial, which the Mo interstitial can turn into", "stoichiometric": {"effective formation energy, eV": {"r²SCAN": 5.6, "PBEsol": 5.59, "RPBE": 5.21}, "log10 of its share of the sites at 400 °C": {"r²SCAN": -37.9, "PBEsol": -37.3, "RPBE": -35.0}}, "0.2 at.% more Mo": {"effective formation energy, eV": {"r²SCAN": 5.17, "PBEsol": 5.1, "RPBE": 4.83}, "log10 of its share of the sites at 400 °C": {"r²SCAN": -35.6, "PBEsol": -35.0, "RPBE": -33.0}}, "0.2 at.% more Si": {"effective formation energy, eV": {"r²SCAN": 6.24, "PBEsol": 6.11, "RPBE": 5.8}, "log10 of its share of the sites at 400 °C": {"r²SCAN": -40.6, "PBEsol": -39.7, "RPBE": -37.4}}, "r²SCAN relaxation volume": 21.8, "in r²SCAN": {"parts": [{"part": "Mo on Si's site", "site's multiplicity and symmetry": "8, m.2m", "neighbours": {"Si": "1 at 2.48, 1 at 3.07", "Mo": "2 at 2.62, 1 at 2.66, 2 at 2.67, 3 at 2.75, 2 at 2.97"}}, {"part": "Si interstitial", "neighbours": {"Si": "1 at 2.10, 1 at 2.49", "Mo": "2 at 2.28, 1 at 2.49, 2 at 2.57, 2 at 2.75"}}], "dumbbell": "Si and Si share Si's site, 2.10 Å apart along about ⟨001⟩.", "the parts' distances from each other, from an antisite's lattice site": [4.04], "other atoms far off any site, with that distance": [["Si", 1.06]]}, "structure": {"elements, in order": "Si48Mo81", "positions": [[-1.5847, -6.4759, -4.8932], [6.4329, -8.037, -7.3362], [7.8644, -12.6844, -8.3912], [4.726, -14.5111, -3.6106], [4.8118, -14.4947, -6.1096], [1.6069, -6.4275, -2.4388], [3.218, -11.239, -2.4463], [1.6549, -3.2359, -4.8934], [3.2182, -8.0388, -4.927], [0.0384, -9.5547, -1.2778], [0.0012, -9.6278, -3.7017], [6.4334, -1.6129, -4.9085], [8.0353, -6.4301, -4.9216], [6.4417, -17.6219, -7.3357], [8.0262, -3.2057, -7.3433], [4.8071, -4.8218, -3.7016], [4.8136, -4.82, -6.1265], [6.4328, -11.2535, -0.0141], [-1.6081, -6.4358, 0.0236], [6.4184, -8.0384, -2.4464], [7.9841, -12.8048, -2.4493], [4.8126, -4.8231, -8.5517], [4.7954, -14.4779, -1.183], [1.6108, -16.0726, -2.4491], [3.2291, -1.6077, -2.4383], [1.6096, -12.8559, -4.9217], [12.8554, -8.0348, -4.8971], [9.6574, -9.6161, -1.1829], [9.6906, -9.5462, -3.6103], [11.2568, -6.4361, -7.3353], [12.8006, -11.2626, -7.3356], [1.6152, -3.2125, 0.0234], [3.2149, -8.0356, 0.0003], [9.6739, -9.6323, -6.1097], [9.6592, -9.6336, -8.5865], [-3.189, -11.2729, -0.089], [-1.6016, -16.0749, 0.0062], [-3.2129, -8.0497, -2.4383], [-1.6172, -12.8447, -2.4977], [4.8132, -14.4801, -8.5865], [4.7341, -4.8591, -1.2777], [1.5991, -6.4197, -7.3484], [3.217, -11.2538, -7.3364], [1.613, -12.8603, 0.0063], [-6.4219, -8.0399, 0.0269], [-0.0005, -9.6345, -6.1265], [0.0025, -9.6334, -8.5517], [7.8903, -12.7099, -6.2962], [2.1652, -10.3713, -4.9127], [12.2896, -13.7298, -7.3358], [5.5389, -12.3527, -7.3444], [9.1327, -11.6849, -4.6391], [10.2583, -11.8302, -7.3543], [7.5314, -10.358, -7.3445], [6.8651, -13.9536, -4.6399], [4.0557, -12.3367, -4.8839], [9.6398, -14.4605, -6.1052], [4.855, -9.6755, -6.1048], [-2.6698, -5.6101, -2.325], [7.5164, -8.8761, -4.8837], [0.7489, -7.4797, -4.8975], [4.0758, -6.9853, -2.4659], [5.5506, -6.9857, -4.9126], [2.6589, -5.5696, -4.8976], [2.1647, -8.8965, -2.4659], [-0.7537, -7.4655, -2.4504], [4.8117, -9.6322, -3.67], [-0.0004, -4.8202, -3.6346], [11.8182, -10.3959, -4.8805], [2.6615, -13.7224, -7.3448], [5.5527, -2.6541, -7.3441], [-0.7415, -11.7998, -4.9219], [0.7504, -11.7983, -7.3402], [7.4748, -0.7322, -7.3441], [6.9791, -4.0792, -4.9219], [4.0902, -2.6512, -4.9056], [9.6393, -4.8187, -6.1282], [14.4632, -9.6429, -6.127], [2.1621, -10.385, -0.0015], [2.6448, -4.0669, -2.4503], [5.4838, -12.3377, -2.3898], [-0.7452, -2.1558, 0.0304], [0.7894, -2.1507, -2.325], [7.5173, -10.3042, -2.3896], [-2.6649, -4.0754, 0.0304], [4.0554, -12.2938, 0.0385], [-0.023, -4.7976, -1.2133], [4.8259, -9.6465, -1.2156], [6.975, -5.6132, -2.5538], [-2.1695, -8.911, -4.9057], [10.3941, -7.4722, -4.9011], [4.0794, -16.6403, -2.4228], [5.5752, -16.639, -4.8807], [2.6518, -15.2146, -4.9012], [2.1787, -18.5412, -2.4226], [8.885, -7.4575, -2.4414], [-4.8177, -9.6443, -3.6737], [-0.0071, -14.4546, -3.6839], [6.9775, -5.5709, -7.3401], [7.4732, -8.8761, 0.0384], [0.7531, -7.4637, 0.0054], [13.7274, -6.9802, -7.3393], [5.5642, -6.983, -0.0015], [2.6431, -5.5738, 0.0054], [11.8004, -8.9068, -7.3392], [8.9018, -7.4818, -7.3448], [14.4654, -9.645, -8.5536], [9.6416, -4.8209, -8.5602], [-7.4673, -10.3786, 0.0249], [2.6371, -13.7055, -2.4417], [-4.0892, -12.3091, -2.4875], [-0.6087, -11.6832, -0.2844], [0.7929, -11.7956, -2.554], [-2.1526, -10.3728, -2.4876], [-2.7786, -13.853, -0.2835], [-5.574, -12.3148, -0.0385], [-0.0014, -14.4603, -1.2491], [-4.8153, -9.6464, -1.2191], [7.0099, -15.0809, -7.3541], [-2.147, -8.8878, -0.0386], [0.7439, -17.113, 0.0102], [4.0731, -6.9869, -7.3432], [-4.0833, -6.9944, 0.0249], [2.6511, -15.2058, 0.0101], [2.1663, -8.8942, -7.3432], [8.9093, -17.1107, -7.3358], [4.858, -9.6783, -8.5612], [9.6204, -14.4413, -8.558], [6.5327, -11.3537, -4.7327]]}}, {"defect": "Mo interstitial", "stoichiometric": {"effective formation energy, eV": {"r²SCAN": 6.16, "PBEsol": 6.19, "RPBE": 5.73}, "log10 of its share of the sites at 400 °C": {"r²SCAN": -42.9, "PBEsol": -42.6, "RPBE": -39.7}}, "0.2 at.% more Mo": {"effective formation energy, eV": {"r²SCAN": 5.74, "PBEsol": 5.69, "RPBE": 5.35}, "log10 of its share of the sites at 400 °C": {"r²SCAN": -40.6, "PBEsol": -40.3, "RPBE": -37.7}}, "0.2 at.% more Si": {"effective formation energy, eV": {"r²SCAN": 6.8, "PBEsol": 6.71, "RPBE": 6.33}, "log10 of its share of the sites at 400 °C": {"r²SCAN": -45.7, "PBEsol": -45.0, "RPBE": -42.1}}, "r²SCAN relaxation volume": 24.3, "in r²SCAN": {"parts": [{"part": "Mo interstitial", "neighbours": {"Si": "2 at 2.27", "Mo": "4 at 2.47"}, "Bader charge": -0.35, "Bader volume": 15.0}], "other atoms far off any site, with that distance": [["Si", 0.75], ["Si", 0.75]]}}, {"defect": "Si interstitial", "stoichiometric": {"effective formation energy, eV": {"r²SCAN": 4.94, "PBEsol": 4.74, "RPBE": 4.69}, "log10 of its share of the sites at 400 °C": {"r²SCAN": -33.0, "PBEsol": -32.5, "RPBE": -31.1}}, "0.2 at.% more Mo": {"effective formation energy, eV": {"r²SCAN": 5.65, "PBEsol": 5.57, "RPBE": 5.32}, "log10 of its share of the sites at 400 °C": {"r²SCAN": -37.0, "PBEsol": -36.4, "RPBE": -34.4}}, "0.2 at.% more Si": {"effective formation energy, eV": {"r²SCAN": 3.88, "PBEsol": 3.88, "RPBE": 3.7}, "log10 of its share of the sites at 400 °C": {"r²SCAN": -28.5, "PBEsol": -28.5, "RPBE": -27.1}}, "r²SCAN relaxation volume": 16.3, "in r²SCAN": {"parts": [{"part": "Si interstitial", "neighbours": {"Si": "1 at 2.10, 1 at 2.51", "Mo": "2 at 2.28, 1 at 2.48, 2 at 2.57, 2 at 2.74"}, "Bader charge": 0.14, "Bader volume": 10.7}], "dumbbell": "Si and Si share Si's site, 2.10 Å apart along about ⟨001⟩.", "other atoms far off any site, with that distance": [["Si", 1.07]]}, "structure": {"elements, in order": "Si49Mo80", "positions": [[6.4397, -11.2455, -4.894], [-1.6093, -6.43, -4.8918], [6.4307, -8.0311, -7.3383], [8.0506, -12.858, -7.3466], [4.8365, -14.4628, -3.6888], [4.8597, -14.5475, -6.1731], [1.6206, -6.4828, -2.4469], [3.0603, -11.4015, -1.3988], [1.6074, -3.2132, -4.878], [3.2163, -8.0221, -4.8939], [-0.001, -9.6253, -1.205], [-0.0009, -9.6252, -3.6888], [6.4409, -1.6087, -4.8662], [8.0378, -6.424, -4.8663], [6.4306, -17.6724, -7.3431], [8.0506, -3.2168, -7.3347], [4.822, -4.8295, -3.6603], [4.8225, -4.8368, -6.0849], [6.4397, -11.2455, 0.0001], [-1.6093, -6.4299, -0.0021], [6.4181, -8.0437, -2.4469], [7.9791, -12.8413, -2.4469], [4.8597, -4.9062, -8.5083], [4.8366, -14.4628, -1.205], [1.6124, -16.0623, -2.4469], [3.2041, -1.6165, -2.4469], [1.6358, -12.8262, -4.9946], [12.8532, -8.021, -4.8662], [9.6324, -9.6398, -1.2335], [9.6324, -9.6398, -3.6603], [11.2451, -6.4112, -7.3348], [12.8444, -11.2586, -7.2902], [1.6074, -3.2132, -0.0158], [3.2163, -8.0221, 0.0001], [9.6251, -9.6393, -6.0848], [9.5556, -9.6021, -8.5083], [-3.2004, -11.2499, -0.0277], [-1.6034, -16.0653, -0.0276], [-3.2044, -8.025, -2.4469], [-1.6006, -12.8495, -2.4469], [4.8225, -14.478, -8.5965], [4.822, -4.8295, -1.2335], [1.6038, -6.4111, -7.3466], [3.2032, -11.2586, -7.3911], [1.6356, -12.8261, 0.1007], [-6.4293, -8.0209, -0.0276], [-0.0856, -9.6021, -6.1731], [-0.0161, -9.6393, -8.5965], [3.0602, -11.4014, -3.495], [12.3101, -13.7326, -7.2948], [5.6172, -12.3099, -7.4522], [8.8899, -11.8064, -4.882], [10.3705, -11.7929, -7.2947], [7.4663, -10.3976, -7.3377], [6.9833, -13.7228, -4.898], [4.2152, -12.4195, -5.1761], [9.6376, -14.4653, -6.1109], [4.8206, -9.6412, -6.1468], [-2.667, -5.5558, -2.447], [7.4766, -8.8986, -4.8871], [0.7391, -7.4785, -4.8981], [4.0885, -6.9912, -2.4469], [5.5633, -6.9852, -4.8871], [2.6553, -5.5718, -4.8819], [2.1879, -9.0247, -2.4469], [-0.7353, -7.4876, -2.4469], [4.8098, -9.6521, -3.676], [-0.0039, -4.8246, -3.6594], [11.7984, -10.3842, -4.8655], [2.6689, -13.7326, -7.3866], [5.6173, -2.6686, -7.229], [-0.7414, -11.7857, -4.916], [0.7292, -11.7929, -7.3866], [7.4664, -0.7563, -7.3434], [6.99, -4.0872, -4.8736], [4.0776, -2.6634, -4.8654], [9.6442, -4.8175, -6.1144], [14.4573, -9.6457, -6.1001], [2.0423, -10.2467, 0.2824], [2.6563, -4.0918, -2.4469], [5.4375, -12.2739, -2.4469], [-0.7512, -2.1652, -0.0119], [0.7288, -2.1643, -2.4469], [7.4707, -10.3734, -2.4469], [-2.6579, -4.0815, 0.0043], [4.2151, -12.4195, 0.2823], [-0.0039, -4.8245, -1.2344], [4.8097, -9.6521, -1.2179], [6.9921, -5.5679, -2.447], [-2.1725, -8.8889, -4.8852], [10.3746, -7.4719, -4.8736], [4.0809, -16.615, -2.4469], [5.573, -16.6343, -4.8852], [2.676, -15.2034, -4.9162], [2.1546, -18.5297, -2.4469], [8.8941, -7.4698, -2.4469], [-4.8205, -9.6411, -3.6628], [0.0366, -14.4252, -3.6769], [6.9933, -5.5656, -7.314], [7.4766, -8.8987, -0.0067], [0.7391, -7.4785, 0.0042], [13.7054, -6.9955, -7.3435], [5.5632, -6.9853, -0.0067], [2.6554, -5.5719, -0.0119], [11.7932, -8.8446, -7.2291], [8.8963, -7.4685, -7.3139], [14.4618, -9.6413, -8.5345], [9.6377, -4.8241, -8.5704], [-7.484, -10.3842, -0.0284], [2.7042, -13.7229, -2.4468], [-4.0679, -12.3073, -2.4469], [-0.7415, -11.7857, 0.0224], [0.7384, -11.7578, -2.4471], [-2.1533, -10.3808, -2.4469], [-2.6513, -13.7285, -0.0202], [-5.5636, -12.3046, -0.0284], [0.0366, -14.4252, -1.217], [-4.8205, -9.6411, -1.231], [6.9932, -15.2068, -7.3674], [-2.1725, -8.8888, -0.0086], [0.7334, -17.1131, -0.0202], [4.0642, -6.9954, -7.3379], [-4.0682, -6.9931, -0.0086], [2.676, -15.2033, 0.0222], [2.152, -8.8445, -7.4524], [8.8962, -17.1097, -7.3674], [4.8161, -9.6457, -8.5812], [9.6442, -14.4588, -8.5669], [2.0424, -10.2467, -5.1763]]}}], "run_times": ["r²SCAN relaxation of the crystal, and its stresses in each functional, in our DFT code (16 atoms): 428 s on 16 vCPUs (AMD EPYC).", "r²SCAN relaxation in our DFT code, 18 runs (127 to 129 atoms): 8 to 15 s each on one H200.", "r²SCAN single point, with a search for lower electronic states, in our DFT code, 12 runs (127 to 129 atoms): 22 to 29 s each on one H200.", "PBEsol single point, with a search for lower electronic states, in our DFT code, 12 runs (127 to 129 atoms): 13 to 19 s each on one H200.", "RPBE single point, with a search for lower electronic states, in our DFT code, 12 runs (127 to 129 atoms): 14 to 20 s each on one H200.", "r²SCAN vibrations in our DFT code, 8 runs (127 to 129 atoms): 22 to 731 s each on one H200.", "search for forms on a learned potential, 6 runs (127 to 129 atoms): 33 to 252 s each on 16 vCPUs (AMD EPYC, Intel Xeon).", "r²SCAN single points on proposed structures in our DFT code, 6 runs (127 to 129 atoms): 9 to 15 s each on one H200."]}